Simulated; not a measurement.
{"formula": "RhTi6S12", "space_group": "C2/m", "property": "Bader charges", "method": {"name": "r²SCAN, with Bader's analysis of the density", "program": "our DFT code", "known_error": "In our tests on over 100 crystals, our DFT code's and VASP's mean charges of an element differed by 0.01 e in the median, and by about 0.3 e at most, in perchlorates, where our DFT code's match a calculation with all the electrons."}, "notes": ["A Bader charge is not an oxidation state: in a salt it's usually smaller, and in an alloy it also counts how the atoms share the space.", "Our own script averages the atoms' charges, and gives any maximum of the density on a bond between two like atoms of a non-metal or metalloid to those atoms.", "Electrons between the atoms, as in an electride, count as an atom's unless the density has a maximum there."], "values": {"mean_charges_e": {"Rh": 0.52, "Ti": 1.8, "S": -0.94}, "mean_basin_volumes_Å3": {"Rh": 14.6, "Ti": 8.8, "S": 23.3}}, "structure": {"cell": {"a": 12.867, "b": 10.227, "c": 5.914, "beta": 117.04}, "sites": [["Rh", "2a", 0, 0, 0], ["Ti", "4i", 0.2595, 0, 0.2605], ["Ti", "8j", 0.2498, 0.1666, 0.7454], ["S", "4i", 0.1248, 0, 0.4546], ["S", "4i", 0.3733, 0, 0.0337], ["S", "8j", 0.1245, 0.3316, 0.4573], ["S", "8j", 0.1275, 0.1652, 0.9639]], "relaxed_in": "r²SCAN", "starting_structure": "a guess, made by putting other elements into another crystal's structure, and relaxing or resizing it with learned potentials"}, "ground_state": {"method": "r²SCAN", "program": "our DFT code", "energy_above_hull_meV_per_atom": 1, "magnetic_order": "none"}, "run_times": {"this_property": ["Our DFT code, r²SCAN single point with Bader charges (19 atoms, 704 k-points): 47 s on 16 vCPUs (AMD EPYC)."]}}